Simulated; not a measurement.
{"series": "incorporation of an adatom, as the crystal changes (dopant: P; face: (001)-2×1; cover: none)", "what_changes": "the crystal", "about": "These values are gathered from the members' own records, and the series may have further members that aren't given here. A pair of members is compared in the methods that have both. The methods disagree on it if two put it in opposite orders, each by more than any stated margin, and it's otherwise too close to tell if one is within that margin. Signs are counted likewise. A percentage is null where the mean size is within the margin. Agreement between methods doesn't show that they're right.", "quantities": [{"quantity": "the incorporation energy, in eV", "methods_and_checks": ["Plane-wave PAW DFT on slabs in the DFT code, with no zero-point terms. A learned potential proposed the structures, r²SCAN+rVV10 converged them, and any other method is a single point on those. This sort of energy hasn't been checked against measurements. RPBE has no dispersion term, so can put a state that dispersion binds, as it does a large adsorbed molecule, far too high. The methods' agreement is therefore also counted without it."], "members": [{"member": "Ge", "r²SCAN+rVV10": -0.26, "HSE06-D3(BJ)": -0.25, "rev-vdW-DF2": -0.33, "RPBE": -0.36}, {"member": "Si", "r²SCAN+rVV10": -0.4, "HSE06-D3(BJ)": -0.37, "rev-vdW-DF2": -0.36, "RPBE": -0.34}], "agreement": {"margin": 0.03, "all methods but RPBE": {"on_each_member's_sign": {"agree": 2, "disagree": 0}, "on_each_pair's_order": {"agree": 0, "disagree": 0, "too_close_to_tell": 1}}, "all methods": {"on_each_member's_sign": {"agree": 2, "disagree": 0}, "on_each_pair's_order": {"agree": 0, "disagree": 0, "too_close_to_tell": 1}}, "HSE06-D3(BJ) against r²SCAN+rVV10": {"on_each_member's_sign": {"agree": 2, "disagree": 0}, "on_each_pair's_order": {"agree": 1, "disagree": 0}, "mean_difference": 0.02, "mean_absolute_difference_as_percent_of_the_mean_size": 6.1, "mean_absolute_difference_in_changes_between_members_as_percent_of_their_mean_size": 14.3}, "rev-vdW-DF2 against r²SCAN+rVV10": {"on_each_member's_sign": {"agree": 2, "disagree": 0}, "on_each_pair's_order": {"agree": 0, "disagree": 0, "too_close_to_tell": 1}, "mean_difference": -0.015, "mean_absolute_difference_as_percent_of_the_mean_size": 16.7, "mean_absolute_difference_in_changes_between_members_as_percent_of_their_mean_size": 78.6}, "RPBE against r²SCAN+rVV10": {"on_each_member's_sign": {"agree": 2, "disagree": 0}, "on_each_pair's_order": {"agree": 0, "disagree": 0, "too_close_to_tell": 1}, "mean_difference": -0.02, "mean_absolute_difference_as_percent_of_the_mean_size": 24.2, "mean_absolute_difference_in_changes_between_members_as_percent_of_their_mean_size": 114.3}}}]}